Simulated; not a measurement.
{"material": "P-3m1 GeSb₄Te₇(0001) on P4₂/mnm SnO₂(101)", "family": "junctions of semiconductors and insulators", "design": {"substrate": "SnO2", "film": "GeSb4Te7", "fit": 1}, "method": "Our DFT code. r²SCAN+rVV10 with PAW at 480 eV and a dipole correction, on two stoichiometric slabs that meet at one interface, in vacuum. A metal's slab is about 12 Å thick, and another's about 18 to 22 Å, or less in the densest crystals. The learned potential PET-MAD, with D3, thins the strained film, relaxes each slab's far face, and searches the placings of a few stored endings. It moves a magnetic metal, and some other magnets, only as a whole, and those thin as a usual metal does. For up to three pairs of endings, DFT then relaxes up to 6 Å on each side of the interface, with the rest of the film rigid, and the same atoms of each slab alone. The values are those of the pair with the highest work of separation less the cost of its two cuts, which is the potential's less what the bare slabs gain in DFT. Band edges are the unstrained bulk crystals' in HSE06, plus spin–orbit shifts from r²SCAN in VASP where an element is as heavy as Cu (in a magnet, only with Se, Br, Te or I). They are lined up by the atoms' potentials in each slab's middle, and followed to the interface along any field there. Where a metal's carriers enter r²SCAN's own bands, they are read just behind the relaxed atoms. The crystals were relaxed once beforehand in VASP's r²SCAN+rVV10, and PET-MAD ranked their faces.", "check_against_measurements": {"summary": "The valence offsets were compared with published measurements on 103 pairs, whatever face was measured, and the conduction offsets on 40, many of them derived from measured gaps. They were 0.91 and 0.93 eV off (root mean square). Half of the valence offsets were within 0.38 eV, but 19 missed by over 1 eV, and the worst by 3.9 eV. Sorted afterwards, those with a face that is said to be made neutral by a partly filled plane, or with a warning of a field, did no better than predicting no change, and those with a gap of over 6 eV were about 1.2 eV off. The work and the dipole are unchecked. About a fifth of the library was added after this comparison: most of its magnets, ordered alloys and semimetals, every crystal of over 24 atoms, and those with Pr, Nd or a noble gas.", "properties": {"valence offset": {"bar": "missed, with a mean error in a change of 0.92 eV, against a bar of 0.35 and 1.76 for predicting no change", "least_change_taken_as_resolved": "0.95 eV"}, "conduction offset": {"bar": "missed, with a mean error in a change of 0.70 eV, against a bar of 0.35 and 1.42 for predicting no change", "least_change_taken_as_resolved": "0.95 eV"}}}, "no_result": "The band edges of bulk GeSb₄Te₇ couldn't be calculated, so no DFT was run on the interface. The electrons did not reach self-consistency.", "run_times": ["structure search with the learned potential PET-MAD and D3 (252 atoms): 615 s on 16 vCPUs (AMD EPYC).", "r²SCAN+rVV10 potentials and edges of a bulk crystal in our DFT code, 2 runs (6 to 12 atoms): 6 to 17 s each on 16 vCPUs (AMD EPYC, Intel Xeon).", "HSE06 band edges of a bulk crystal in our DFT code, 2 runs (6 to 12 atoms): 5 to 36 s each on 16 vCPUs (AMD EPYC)."]}